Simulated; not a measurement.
{"material": "Fddd TiSi₂(001) on R-3c FeBO₃(0001)", "family": "metals on semiconductors and insulators", "design": {"substrate": "FeBO3", "film": "TiSi2", "fit": 1}, "method": "One abrupt interface between two stoichiometric slabs in vacuum, at 0 K, with the film strained to the substrate. Indices are on the axes of each space group's standard setting. Each crystal was relaxed beforehand in r²SCAN+rVV10 in VASP. The learned potential PET-MAD ranked its faces and endings, and with D3 chose the arrangement, and but for magnetic metals and some other magnets set the film's thinning and inner displacements and each slab's far face, which DFT holds as they are. r²SCAN+rVV10 in our DFT code (PAW, 480 eV, dipole correction) relaxed up to 6 Å on each side of the interface, and the same atoms of each slab alone, for up to three pairs of endings. The values are those of the pair with the highest work of separation less the cost of its two cuts, which is the potential's less what the bare slabs gain in DFT. Band edges are those of the unstrained bulk crystals in HSE06, plus any spin–orbit shift from r²SCAN in VASP, lined up by the atoms' potentials in each slab's middle, and followed to the interface along any field there.", "check_against_measurements": {"summary": "The barriers were compared with published measurements on 249 pairs, whatever face was measured and with a pair's two barriers related by its measured gap, and were 0.45 eV off for electrons and 0.53 for holes (root mean square), with the largest misses on wide gaps. Their differences between two substrates under one metal beat predicting none, though for electrons only narrowly without the gaps of over 5 eV, but those between two metals on one substrate didn't: they were 0.44 eV off against 0.38, though 70% of those measured at 0.2 eV or more had the right sign. The works were compared with those of 62 pairs, mostly from liquid drops on ceramics or glass and then raised by 28% (the median by which the solid metals' calculated surface energies exceed their liquids' measured surface tensions), and were 0.76 J/m² too high on average, most of all on nitrides, SiC and diamond, and their differences were worse than predicting none (1.04 against 0.54 J/m²). The dipole is unchecked. Where two metals' barriers were calculated to differ by 0.65 eV or more, the measured difference was typically a third of that, so a ranking of metals is the calculation's, and may not hold in real contacts. The 25 electron barriers that were calculated at 0.6 eV or less, with 1.5 eV or more for holes, were 0.5 eV too low on average. About a fifth of the library was added after this comparison: most of its magnets, ordered alloys and semimetals, every crystal of over 24 atoms, and those with Pr, Nd or a noble gas. Eleven electron barriers with those metals, seven of them Cr's, were then 0.77 eV off, or 0.43 without Cr on BN, which was 2.2 eV too low. Three more were stopped unfinished.", "properties": {"electron barrier": {"bar": "missed, with an error in a change of substrate of 0.63 eV, against a bar of 0.40 and 1.31 for predicting no change", "least_change_taken_as_resolved": "0.65 eV"}, "hole barrier": {"bar": "missed, with an error in a change of substrate of 0.80 eV, against a bar of 0.40 and 1.71 for predicting no change", "least_change_taken_as_resolved": "0.8 eV"}}, "failed": {"a barrier's change between two metals on one substrate": "an error of 0.44 eV, against a bar of 0.40 and 0.38 for predicting no change", "work of separation": "an error in a change of 1.04 J/m², against a bar of 0.45 and 0.54 for predicting no change"}}, "known_limit": "Against measurements of liquid metals on crystals with a gap, this method's works of separation did worse than predicting no change. They are those of ideal, clean faces, and can be many times the measured ones, above all on diamond, SiC and nitrides. Our DFT code often warns that a k-mesh, which is shifted off Γ, lacks the crystal's symmetry. For 107 bulk crystals with that warning, the HSE06 gaps were within 0.1 eV of VASP's. Its effect on the slabs is untested.", "warnings": ["HSE06 can miss a magnet's gap by over 1 eV. It makes those of iron(III)'s and chromium(III)'s oxides too wide, and those of manganese(II)'s compounds too narrow.", "Nothing tests how far the two crystals would react in time, or whether this interface could be grown. Other faces, endings or oxygen contents can give very different values."], "caution": "Some of these results are doubtful; see the notes after them.", "substrate": {"formula": "FeBO3", "space_group": "R-3c", "lattice_lengths_A": [4.614, 4.614, 14.378], "face": "(0001)", "cells_in_the_ending": 2, "outer_planes_before_relaxing": "BO₃, Fe₂ at 1.2 Å, B₂O₆ at 2.4 Å", "on_the_relaxed_bare_face": "each element's outermost atom lies at a depth of 0.0 Å for B, 0.0 Å for O and 1.1 Å for Fe", "space_group_note": "The group is that without the spins. The cell was relaxed in a magnetic order of lower symmetry.", "hse06_gap_eV": 3.73, "r2scan_rvv10_gap_without_spin_orbit_coupling_eV": 1.78, "spin_orbit_coupling_included": false, "bare_ionisation_energy_eV": 9.03, "bare_electron_affinity_eV": 5.3}, "film": {"formula": "TiSi2", "space_group": "Fddd", "lattice_lengths_A": [4.777, 8.226, 8.508], "face": "(001)", "cells_in_the_ending": 1, "outer_planes_before_relaxing": "TiSi₂, TiSi₂ at 2.1 Å", "on_the_relaxed_bare_face": "each element's outermost atom lies at a depth of 0.0 Å for Ti and 0.1 Å for Si", "note": "The lattice lengths are the unstrained crystal's, and the bare levels the strained film's.", "bare_work_function_eV": 3.82}, "fit": "2 cells of TiSi₂(001) on 2 of FeBO₃(0001), with [110] along [11-20], in 36.9 Å² and 116 atoms; the film is strained by −2.9% and −3.4% in the plane and +1.6% along its normal", "values": {"electron_barrier_eV": 0.97, "hole_barrier_eV": 2.76, "work_of_separation_J_per_m2": 1.79, "shortest_distance_across_A": 1.79, "interface_dipole_eV": -2.46}, "standard_errors": {}, "definitions": {"electron_barrier_eV": "The substrate's conduction edge less the Fermi level.", "hole_barrier_eV": "The Fermi level less the substrate's valence edge.", "work_of_separation_J_per_m2": "The energy to part the interface into two relaxed slabs, with the film still strained.", "shortest_distance_across_A": "The shortest distance between an atom of the substrate and one of the film.", "interface_dipole_eV": "How far joining raises the film's levels against the substrate's, from where a common vacuum level puts them."}, "search": ["the learned potential PET-MAD, with D3's dispersion, relaxed 32 placings, and has a work of separation of 1.60 J/m² for this one", "FeBO₃(0001) is made neutral by a partly filled outer plane, and ends, before relaxing and in 2 cells of its face, in BO₃, Fe₂ at 1.2 Å, B₂O₆ at 2.4 Å", "TiSi₂ ends, before relaxing and in one cell of its face, in TiSi₂, TiSi₂ at 2.1 Å", "the potential has no spin, and was given Ga in place of Fe"], "other_endings": [], "bonding": "shortest distance across 1.79 Å (Si–O, the film's atom first); contacts within 1.17 times their covalent radii and 0.7 Å of both atoms' shortest: Si–O 5.4 per nm² at 1.79–1.83 Å, Ti–O 2.7 per nm² at 1.97 Å", "magnetism": ["bulk FeBO₃ is antiferromagnetic, with 4.1 µB on Fe, which came lowest from 6 collinear starts in VASP's r²SCAN before it was relaxed, by 56 meV for each magnetic atom; longer and non-collinear orders weren't tried, and the real crystal's may differ", "in our DFT code's spheres, which differ from VASP's, its magnetic atoms nearest the interface have 3.3 to 3.4 µB on Fe, against 3.6 µB on Fe at the bare face; inside the slab they have 3.9 µB on Fe", "FeBO₃'s cells are counted as magnetic ones, and its slab's moments needn't cancel", "with spins started as in the bulk, the joined cell has 1.4 µB, and its parts 0.0"], "moments_of_the_structures_atoms_bohr_magnetons": [0.01, 0.23, 0.17, 0.19, 3.54, 3.61, 0.0, 0.04, 0.03, 0.03, 0.0, -0.06, 0.01, -0.04, -3.85, -3.84, -0.0, 0.02, 0.0, 0.01, 0.0, -0.0, -0.01, 0.0, 3.9, 3.89, 0.0, -0.0, -0.0, -0.0, -0.0, -0.0, 0.0, -0.0, -3.93, -3.92, -0.0, 0.0, 0.0, 0.0, -0.0, 0.0, 0.0, 0.0, 3.92, 3.92, 0.0, -0.0, -0.0, -0.0, 0.0, -0.0, -0.0, -0.0, -3.91, -3.91, 0.0, 0.01, 0.01, 0.01, 0.0, -0.0, -0.0, -0.0, 3.9, 3.78, -0.0, 0.01, 0.01, 0.01, -0.0, -0.02, -0.03, -0.01, -3.37, -3.34, -0.02, -0.03, -0.0, -0.02, -0.01, -0.0, -0.0, 0.0, 0.0, -0.0, 0.0, 0.0, -0.0, -0.0, -0.0, -0.0, -0.01, 0.0, 0.0, 0.07, -0.0, -0.0, -0.0, -0.0, -0.0, -0.0, -0.0, 0.0, -0.0, -0.0, 0.0, 0.0, -0.0, -0.0, -0.02, -0.0, -0.0, -0.0, 0.0, -0.0], "structure": {"cell_A": [[-2.307, 3.996, 0.0], [-6.921, -3.996, 0.0], [0.0, 0.0, 44.8]], "symbols": "B O O O Fe Fe B O O O B O O O Fe Fe B O O O B O O O Fe Fe B O O O B O O O Fe Fe B O O O B O O O Fe Fe B O O O B O O O Fe Fe B O O O B O O O Fe Fe B O O O B O O O Fe Fe O O B O Ti Si Si Ti Si Si Ti Si Si Ti Si Si Ti Si Si Ti Si Si Ti Si Si Ti Si Si Ti Si Si Ti Si Si Ti Si Si Ti Si Si", "substrate_atoms": 80, "positions_from_the_learned_potential_A": [[-2.38, 3.88, 6.64], [-1.47, -0.33, 6.64], [-6.41, -2.88, 6.66], [-8.52, -1.22, 6.71], [-2.19, -1.2, 8.01], [-7.07, -1.56, 7.73], [-4.64, -2.64, 8.76], [-3.1, 0.2, 8.92], [-5.55, 1.36, 8.64], [-2.97, 2.54, 9.12], [-2.32, 1.34, 9.04], [-7.57, 0.16, 8.98], [-0.96, 1.27, 9.07], [-5.32, -1.42, 8.76], [-4.68, -0.03, 10.07], [-9.15, 0.02, 10.17], [-6.91, -1.32, 11.31], [-1.63, -0.14, 11.31], [-8.28, -1.32, 11.33], [-3.96, 1.45, 11.28], [-2.32, -1.34, 11.29], [-6.22, -0.13, 11.27], [-3.71, -1.36, 11.21], [-6.21, -2.51, 11.3], [-2.31, 1.33, 12.45], [-4.61, -2.66, 12.45], [-4.61, 0.0, 13.65], [-3.0, 2.8, 13.65], [-3.24, 0.0, 13.65], [-7.61, -2.8, 13.65], [-6.92, -4.0, 13.65], [-5.3, -1.19, 13.65], [-7.85, 0.0, 13.65], [-5.3, 1.19, 13.65], [-2.31, -1.33, 14.85], [-6.92, -1.33, 14.85], [-4.61, -2.66, 16.05], [-1.62, 2.53, 16.05], [-5.99, -2.66, 16.05], [-1.62, 0.14, 16.05], [-2.31, 1.33, 16.05], [-3.92, -1.47, 16.05], [-3.69, 1.33, 16.05], [-6.23, 0.14, 16.05], [-6.92, -4.0, 17.24], [-4.61, 0.0, 17.24], [-2.31, -1.33, 18.44], [-7.61, -2.53, 18.44], [-3.24, 2.66, 18.44], [-7.61, -0.14, 18.44], [-6.92, -1.33, 18.44], [-5.3, 1.47, 18.44], [-5.54, -1.33, 18.44], [-3.0, -0.14, 18.44], [-2.31, 1.33, 19.64], [-4.61, -2.66, 19.64], [-4.61, 0.01, 20.82], [-6.23, -2.8, 20.82], [-5.99, 0.02, 20.84], [-8.54, -1.19, 20.83], [-0.01, -0.0, 20.79], [-3.92, 1.19, 20.85], [-1.39, -0.01, 20.82], [-3.94, -1.2, 20.85], [-6.87, -1.32, 21.93], [-2.35, -1.35, 21.96], [-2.33, 1.3, 23.13], [-7.57, 0.13, 23.14], [-0.95, 1.36, 23.1], [-5.34, -1.47, 23.28], [-4.6, -2.63, 23.24], [-2.95, 0.1, 23.2], [-5.54, 1.38, 23.26], [-3.06, 2.48, 23.14], [-2.29, 3.93, 24.01], [-4.56, 0.12, 24.47], [-6.68, -0.46, 25.61], [-6.73, -2.85, 25.42], [-7.36, -1.63, 25.44], [-1.82, 2.46, 25.42], [-7.65, -1.13, 38.16], [-5.3, -2.43, 38.07], [-5.38, 0.16, 38.06], [-6.49, -3.13, 35.94], [-4.17, -1.83, 35.95], [-6.51, -0.43, 35.95], [-5.34, -1.13, 33.81], [-5.33, 1.57, 33.8], [-7.65, 0.16, 33.8], [-6.5, 0.88, 31.68], [-6.51, -1.83, 31.64], [-4.19, -0.42, 31.68], [-7.65, -1.13, 29.39], [-5.32, -2.42, 29.54], [-5.3, 0.18, 29.56], [-4.18, 0.84, 27.28], [-4.2, -1.84, 27.45], [-6.32, -0.4, 27.32], [-3.03, -1.13, 38.16], [-2.99, 1.56, 38.07], [-0.77, 0.16, 38.06], [-4.19, 0.86, 35.94], [-1.86, 2.16, 35.95], [-1.9, -0.43, 35.95], [-3.03, 2.86, 33.81], [-7.64, -2.42, 33.8], [-3.04, 0.16, 33.8], [-1.88, 0.86, 31.67], [-4.18, 2.16, 31.68], [-8.78, -0.42, 31.65], [-3.04, -1.13, 29.57], [-3.07, 1.55, 29.54], [-0.74, 0.16, 29.54], [-6.48, -3.15, 27.42], [-2.09, 2.16, 27.26], [-1.87, -0.43, 27.45]], "relaxed_positions_A": [[-2.38, 3.88, 6.64], [-1.47, -0.33, 6.64], [-6.41, -2.88, 6.66], [-8.52, -1.22, 6.71], [-2.19, -1.2, 8.01], [-7.07, -1.56, 7.73], [-4.64, -2.64, 8.76], [-3.1, 0.2, 8.92], [-5.55, 1.36, 8.64], [-2.97, 2.54, 9.12], [-2.32, 1.34, 9.04], [-7.57, 0.16, 8.98], [-0.96, 1.27, 9.07], [-5.32, -1.42, 8.76], [-4.68, -0.03, 10.07], [-9.15, 0.02, 10.17], [-6.91, -1.32, 11.31], [-1.63, -0.14, 11.31], [-8.28, -1.32, 11.33], [-3.96, 1.45, 11.28], [-2.32, -1.34, 11.29], [-6.22, -0.13, 11.27], [-3.71, -1.36, 11.21], [-6.21, -2.51, 11.3], [-2.31, 1.33, 12.45], [-4.61, -2.66, 12.45], [-4.61, 0.0, 13.65], [-3.0, 2.8, 13.65], [-3.24, 0.0, 13.65], [-7.61, -2.8, 13.65], [-6.92, -4.0, 13.65], [-5.3, -1.19, 13.65], [-7.85, 0.0, 13.65], [-5.3, 1.19, 13.65], [-2.31, -1.33, 14.85], [-6.92, -1.33, 14.85], [-4.61, -2.66, 16.05], [-1.62, 2.53, 16.05], [-5.99, -2.66, 16.05], [-1.62, 0.14, 16.05], [-2.31, 1.33, 16.05], [-3.92, -1.47, 16.05], [-3.69, 1.33, 16.05], [-6.23, 0.14, 16.05], [-6.92, -4.0, 17.24], [-4.61, 0.0, 17.24], [-2.31, -1.33, 18.44], [-7.61, -2.53, 18.44], [-3.24, 2.66, 18.44], [-7.61, -0.14, 18.44], [-6.92, -1.33, 18.44], [-5.3, 1.47, 18.44], [-5.54, -1.33, 18.44], [-3.0, -0.14, 18.44], [-2.31, 1.33, 19.64], [-4.61, -2.66, 19.64], [-4.61, 0.0, 20.85], [-6.23, -2.81, 20.84], [-5.98, 0.02, 20.86], [-8.56, -1.19, 20.86], [-0.01, -0.0, 20.84], [-3.9, 1.18, 20.89], [-1.38, 0.01, 20.86], [-3.94, -1.2, 20.86], [-6.92, -1.34, 21.99], [-2.31, -1.32, 22.04], [-2.31, 1.33, 23.32], [-7.52, 0.1, 23.25], [-0.95, 1.39, 23.26], [-5.36, -1.51, 23.27], [-4.62, -2.66, 23.27], [-2.93, 0.12, 23.44], [-5.56, 1.45, 23.37], [-3.06, 2.48, 23.35], [-2.3, 3.96, 24.27], [-4.63, 0.05, 24.26], [-6.06, -0.29, 25.68], [-6.32, -2.65, 25.58], [-6.87, -1.41, 25.55], [-1.3, 2.75, 25.79], [-7.13, -1.0, 38.37], [-4.79, -2.3, 38.27], [-4.87, 0.3, 38.27], [-5.98, -3.0, 36.15], [-3.66, -1.7, 36.16], [-6.0, -0.3, 36.16], [-4.83, -1.0, 34.01], [-4.82, 1.71, 34.0], [-7.14, 0.29, 34.0], [-5.99, 1.01, 31.87], [-6.0, -1.71, 31.82], [-3.68, -0.3, 31.88], [-7.13, -1.0, 29.53], [-4.8, -2.3, 29.69], [-4.82, 0.3, 29.75], [-3.66, 1.0, 27.57], [-3.64, -1.66, 27.58], [-5.8, -0.2, 27.48], [-2.52, -1.0, 38.37], [-2.48, 1.7, 38.27], [-0.25, 0.3, 38.27], [-3.67, 1.0, 36.15], [-1.35, 2.3, 36.16], [-1.38, -0.3, 36.16], [-2.52, 3.0, 34.01], [-7.13, -2.29, 34.0], [-2.52, 0.29, 34.0], [-1.36, 0.99, 31.87], [-3.67, 2.29, 31.88], [-8.26, -0.29, 31.82], [-2.52, -1.0, 29.76], [-2.52, 1.69, 29.76], [-0.23, 0.3, 29.69], [-5.96, -3.04, 27.47], [-1.56, 2.28, 27.5], [-1.42, -0.32, 27.58]], "largest_force_eV_per_A": 0.066}, "notes_on_the_results": {"warnings": ["Alone, the slab of FeBO₃ has states deep in its gap, as a face that isn't fully reconstructed does. Its bare levels, the dipole and the work may therefore be far from a real surface's, and so may the line-up where the crystals hardly bond."]}, "run_times": ["structure search with the learned potential PET-MAD and D3 (116 atoms): 482 s on 16 vCPUs (AMD EPYC).", "r²SCAN+rVV10 potentials and edges of a bulk crystal in our DFT code (10 atoms): 12 s on 16 vCPUs (AMD EPYC).", "HSE06 band edges of a bulk crystal in our DFT code (10 atoms): 19 s on 16 vCPUs (AMD EPYC).", "r²SCAN+rVV10 relaxation of a slab in our DFT code, 4 runs (36 to 116 atoms): 45 to 2,388 s each on 16 vCPUs (AMD EPYC, Intel Xeon).", "r²SCAN+rVV10 single point of a slab in our DFT code (116 atoms): 289 s on 60 vCPUs (Intel Xeon).", "r²SCAN+rVV10 single point of a slab in our DFT code, 2 runs (36 to 80 atoms): 15 to 112 s each on 16 vCPUs (AMD EPYC)."]}